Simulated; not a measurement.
{"series": "The ideal strength of MAX-phase crystals in tension along [0 0 0 1]", "what_changes": "the crystal", "about": "These values are gathered from the members' own records, and the series may have further members that aren't given here. A pair of members is compared in the methods that have both. The methods disagree on it if two put it in opposite orders, each by more than any stated margin, and it's otherwise too close to tell if one is within that margin. Signs are counted likewise. A percentage is null where the mean size is within the margin. Agreement between methods doesn't show that they're right.", "quantities": [{"quantity": "the peak stress, in GPa", "methods_and_checks": ["The ideal strength is the first peak of the true stress against the engineering strain, along a path that keeps the cell's periodicity and the symmetry that the load leaves. It is an upper bound for a crystal with no defects, and real ones usually fail far below it. Each functional followed its own path in VASP 6.6.1 (a patched build). On the cases calculated so far, the main method missed its check against published measurements, most of them taken from abstracts or at second hand: the limit in tension should be at least the strength of the best whiskers, nanowires and sheets, and was 2.4 times that at the median of 31 axes. But it was over 10% below in 5, mostly fcc metals along [1 1 0], whose measurements are themselves doubtful. Over all, the order was right in 84% of the pairs whose measurements differ by over 30%."], "members": [{"member": "MAX-phase Ti2AlC", "r2SCAN": 27.6, "PBEsol": 26.7, "RPBE": 23.9}, {"member": "MAX-phase Ti2AlN", "r2SCAN": 30.9, "PBEsol": 29.7, "RPBE": 26.8}, {"member": "MAX-phase V2AlC", "r2SCAN": 34.6, "PBEsol": 33.5, "RPBE": 29.8}], "agreement": {"margin": 0.2, "all methods": {"on_each_member's_sign": {"agree": 3, "disagree": 0}, "on_each_pair's_order": {"agree": 3, "disagree": 0}}, "PBEsol against r2SCAN": {"on_each_member's_sign": {"agree": 3, "disagree": 0}, "on_each_pair's_order": {"agree": 3, "disagree": 0}, "mean_difference": -1.07, "mean_absolute_difference_as_percent_of_the_mean_size": 3.4, "mean_absolute_difference_in_changes_between_members_as_percent_of_their_mean_size": 4.3}, "RPBE against r2SCAN": {"on_each_member's_sign": {"agree": 3, "disagree": 0}, "on_each_pair's_order": {"agree": 3, "disagree": 0}, "mean_difference": -4.2, "mean_absolute_difference_as_percent_of_the_mean_size": 13.5, "mean_absolute_difference_in_changes_between_members_as_percent_of_their_mean_size": 15.7}}}, {"quantity": "the strain at the peak, in per cent", "methods_and_checks": ["The ideal strength is the first peak of the true stress against the engineering strain, along a path that keeps the cell's periodicity and the symmetry that the load leaves. It is an upper bound for a crystal with no defects, and real ones usually fail far below it. Each functional followed its own path in VASP 6.6.1 (a patched build). On the cases calculated so far, the main method missed its check against published measurements, most of them taken from abstracts or at second hand: the limit in tension should be at least the strength of the best whiskers, nanowires and sheets, and was 2.4 times that at the median of 31 axes. But it was over 10% below in 5, mostly fcc metals along [1 1 0], whose measurements are themselves doubtful. Over all, the order was right in 84% of the pairs whose measurements differ by over 30%."], "members": [{"member": "MAX-phase Ti2AlC", "r2SCAN": 22.5, "PBEsol": 22.5, "RPBE": 22.5}, {"member": "MAX-phase Ti2AlN", "r2SCAN": 20.0, "PBEsol": 20.0, "RPBE": 20.0}, {"member": "MAX-phase V2AlC", "r2SCAN": 20.0, "PBEsol": 20.0, "RPBE": 20.0}], "agreement": {"margin": 2.0, "all methods": {"on_each_member's_sign": {"agree": 3, "disagree": 0}, "on_each_pair's_order": {"agree": 2, "disagree": 0, "too_close_to_tell": 1}}, "PBEsol against r2SCAN": {"on_each_member's_sign": {"agree": 3, "disagree": 0}, "on_each_pair's_order": {"agree": 2, "disagree": 0, "too_close_to_tell": 1}, "mean_difference": 0.0, "mean_absolute_difference_as_percent_of_the_mean_size": 0.0, "mean_absolute_difference_in_changes_between_members_as_percent_of_their_mean_size": null}, "RPBE against r2SCAN": {"on_each_member's_sign": {"agree": 3, "disagree": 0}, "on_each_pair's_order": {"agree": 2, "disagree": 0, "too_close_to_tell": 1}, "mean_difference": 0.0, "mean_absolute_difference_as_percent_of_the_mean_size": 0.0, "mean_absolute_difference_in_changes_between_members_as_percent_of_their_mean_size": null}}}]}